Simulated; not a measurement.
{"formula": "SrPd6Bi4", "space_group": "P-6m2", "property": "plasma frequency and Fermi velocity", "method": {"name": "r²SCAN", "program": "The DFT code and BoltzTraP2 26.3.1", "known_error": "In our tests on 28 metals, its plasma frequencies missed the measured ones by 13% in the median and were mostly too high, most of all in the magnets Fe and FeSn, at 1.7 and 2.6 times the measured."}, "notes": ["BoltzTraP2 interpolated the bands from 96 irreducible k-points. The sums over the Fermi surface are at 300 K, without spin–orbit coupling. The plasma frequency is Drude's, unscreened. All electrons are taken to have one mean free path λ, which isn't calculated. Correlations that make electrons heavier are left out."], "values": {"plasma_frequency_eV": 3.99, "rms_fermi_velocity_1e5_m_per_s": 5.45, "resistivity_times_mean_free_path_1e-16_ohm_m2": 17.8, "lowest_plasma_frequency_eV": 3.68, "highest_plasma_frequency_eV": 4.53, "resistivity_times_mean_free_path_along_best_axis_1e-16_ohm_m2": 14.5, "resistivity_times_mean_free_path_along_worst_axis_1e-16_ohm_m2": 20.1}, "structure": {"cell": {"a": 7.89, "c": 4.426}, "sites": [["Sr", "1a", 0, 0, 0], ["Pd", "3j", 0.5421, 0.4579, 0], ["Pd", "3k", 0.2067, 0.7933, 0.5], ["Bi", "1c", "1/3", "2/3", 0], ["Bi", "3k", 0.8109, 0.1891, 0.5]], "relaxed_in": "r²SCAN", "starting_structure": "a guess, made by putting other elements into a known structure and scaling its cell"}, "ground_state": {"method": "r²SCAN", "program": "dft", "energy_above_hull_meV_per_atom": 74, "magnetic_order": "none"}, "notes_on_the_results": {"notes": ["The plasma frequency is 3.68 eV in the ab plane and 4.53 along c, with a root mean square of 3.99. On their own k-mesh, these sums have 0.44 states per eV and atom at the Fermi level.", "The resistivity times λ is 20.1 × 10⁻¹⁶ Ω m² in the ab plane and 14.5 along c, with a harmonic mean of 17.8."]}, "run_times": {"this_property": ["r²SCAN single point with band energies (11 atoms, 225 k-points, bands at 42 k-points): 37 s on 4 vCPUs (AMD EPYC).", "r²SCAN single point with band energies, 2 runs (11 atoms, 225 k-points): 15 s (bands at 96 k-points) and 61 s (bands at 320 k-points) on 16 vCPUs (AMD EPYC).", "BoltzTraP2, band interpolation and Boltzmann transport, 2 runs (11 atoms, 6 bands): 5 s (42 irreducible k-points) and 5 s (96 irreducible k-points) on 4 vCPUs (Intel Xeon).", "Together these used 23 vCPU-minutes."]}}